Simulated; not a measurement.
{"series": "Adsorption of the dimethylaminosilanes on Ge(100)-(2×1), with one H on each dimer atom", "what_changes": "the number of amino groups", "about": "These values are gathered from the members' own records, and the series may have further members that aren't given here. A pair of members is compared in the methods that have both. The methods disagree on it if two put it in opposite orders, each by more than any stated margin, and it's otherwise too close to tell if one is within that margin. Signs are counted likewise. A percentage is null where the mean size is within the margin. Agreement between methods doesn't show that they're right.", "quantities": [{"quantity": "adsorption energy, in eV", "methods_and_checks": ["Plane-wave PAW DFT, with one adsorbate in a periodic slab's cell. A learned potential proposed the poses, r²SCAN+rVV10 relaxed the best, and the other functionals took its lowest structure, which they relaxed again on metals and left as it was elsewhere, so another form may be lower in them. Each value is for the lowest structure found in which the adsorbate stays whole, counted from the clean slab and the free adsorbate, and is negative for binding. A member that reacted in every start, or in effect in its lowest structure, is missing. Reactions weren't searched for and no barrier was calculated, so a member with no remark on a lower product may be only metastable too. Members can also differ in their cell, as each one's coverage shows, and unlike surfaces in their slab's thickness and in how fully they're ended."], "members": [{"member": "SiH4", "note": "0.8 per nm²; no bond to the surface; its class is unchecked against measurements", "r²SCAN+rVV10": -0.21, "rev-vdW-DF2": -0.2, "RPBE-D3": -0.19, "HSE06-D3": -0.32, "ωB97M-V": -0.28}, {"member": "SiH3(NMe2)", "note": "0.8 per nm²; no bond to the surface; its class is unchecked against measurements", "r²SCAN+rVV10": -0.37, "rev-vdW-DF2": -0.33, "RPBE-D3": -0.33, "HSE06-D3": -0.5, "ωB97M-V": -0.47}, {"member": "SiH(NMe2)3", "note": "0.8 per nm²; no bond to the surface; its class is unchecked against measurements", "r²SCAN+rVV10": -0.62, "rev-vdW-DF2": -0.54, "RPBE-D3": -0.55, "HSE06-D3": -0.77, "ωB97M-V": -0.76}], "agreement": {"margin": 0.05, "all methods": {"on_each_member's_sign": {"agree": 3, "disagree": 0}, "on_each_pair's_order": {"agree": 3, "disagree": 0}}, "rev-vdW-DF2 against r²SCAN+rVV10": {"on_each_member's_sign": {"agree": 3, "disagree": 0}, "on_each_pair's_order": {"agree": 3, "disagree": 0}, "mean_difference": 0.0433, "mean_absolute_difference_as_percent_of_the_mean_size": 10.8, "mean_absolute_difference_in_changes_between_members_as_percent_of_their_mean_size": 17.1}, "RPBE-D3 against r²SCAN+rVV10": {"on_each_member's_sign": {"agree": 3, "disagree": 0}, "on_each_pair's_order": {"agree": 3, "disagree": 0}, "mean_difference": 0.0433, "mean_absolute_difference_as_percent_of_the_mean_size": 10.8, "mean_absolute_difference_in_changes_between_members_as_percent_of_their_mean_size": 12.2}, "HSE06-D3 against r²SCAN+rVV10": {"on_each_member's_sign": {"agree": 3, "disagree": 0}, "on_each_pair's_order": {"agree": 3, "disagree": 0}, "mean_difference": -0.13, "mean_absolute_difference_as_percent_of_the_mean_size": 32.5, "mean_absolute_difference_in_changes_between_members_as_percent_of_their_mean_size": 9.8}, "ωB97M-V against r²SCAN+rVV10": {"on_each_member's_sign": {"agree": 3, "disagree": 0}, "on_each_pair's_order": {"agree": 3, "disagree": 0}, "mean_difference": -0.103, "mean_absolute_difference_as_percent_of_the_mean_size": 25.8, "mean_absolute_difference_in_changes_between_members_as_percent_of_their_mean_size": 17.1}}}]}